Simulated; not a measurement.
{"formula": "Sr7Ru6O21", "space_group": "R3", "property": "orbital make-up of the electronic states", "method": {"name": "r²SCAN, with Löwdin's projections of the states", "program": "our DFT code", "known_error": "In our tests on 61 crystals, our DFT code and VASP agreed within 0.05 eV on a centre and 1 point on a share nine times in ten, but another choice of orbitals often changes a share by 10 to 60% of itself, and typically moves a centre by 0.1 eV, or by 0.3 for an early metal's d and 0.7 for a metal's p."}, "notes": ["Our DFT code projects the states on free atoms' orbitals, made orthogonal by Löwdin's method, and our own script averages over energy, so counts and shares are approximate.", "A shell's centre is the mean energy of the middle 80% of its filled states, over all its element's atoms, and its marks are the means around their 10% and 90% points. Its count includes its share of the bonds, so a formally empty shell has one too.", "What a shell has below the lowest energy that is counted, as in the 2s bands of N, O and F, is left out, so its count can be short.", "Energies are from the Fermi level, and states are counted down to −12 eV. A shell may have gaps between its marks, so its centre is a mean and needn't be a level. Weight in a distant band can pull a mark far out, and the centre too.", "Densities of states are of both spins, and are converged to about 5%, except beside narrow peaks and in dips. Those at the Fermi level are averaged over about 0.1 eV, so beside a steep edge they take in its tail.", "The rest of the states lies in shells that aren't named, such as most elements' outer s, or in no orbital, as between the atoms. Most metals' empty p shells aren't projected on, so their neighbours' counts and shares take in part of that weight.", "The empty d shell of Sr is projected on for the shares, and not for the counts.", "The d shell of Sr is wide enough to take in part of the neighbours' states, so its weight at the Fermi level can be too high.", "The remaining notes are on the crystal's structure and ground state.", "Without a U, r²SCAN can turn an insulating oxide or halide with moments into a metal.", "r²SCAN can give a metal moments that are too large, or that the real one lacks, and can choose the wrong order."], "caution": "The crystal's structure or ground state is in some doubt; see the notes after the results.", "values": {"filled_shells": {"Ru 4d": {"electrons_per_atom": 5.7, "centre_eV": -4.74, "lower_mark_eV": -7.4, "upper_mark_eV": -0.8}, "O 2p": {"electrons_per_atom": 5.0, "centre_eV": -3.99, "lower_mark_eV": -6.8, "upper_mark_eV": -1.6}}, "states_at_the_fermi_level_per_eV_per_atom": 0.076, "mean_states_per_eV_per_atom_in_ranges_from_the_fermi_level": {"−1.5 to 0 eV": 0.33, "−0.3 to 0 eV": 0.071, "0 to 0.3 eV": 0.12, "0 to 1.5 eV": 0.35}, "shares_at_the_fermi_level_percent": {"Ru 4d": 63, "O 2p": 33, "Sr 4d": 2, "the rest": 2}, "states_at_the_fermi_level_per_eV_per_atom_of_its_element": {"Sr 4d": 0.007, "Ru 4d": 0.27, "O 2p": 0.041}}, "structure": {"cell": {"a": 5.566, "c": 47.293}, "sites": [["Sr", "3a", 0, 0, 0], ["Sr", "3a", 0, 0, 0.0852], ["Sr", "3a", 0, 0, 0.2323], ["Sr", "3a", 0, 0, 0.468], ["Sr", "3a", 0, 0, 0.6156], ["Sr", "3a", 0, 0, 0.7021], ["Sr", "3a", 0, 0, 0.8503], ["Ru", "3a", 0, 0, 0.1601], ["Ru", "3a", 0, 0, 0.3055], ["Ru", "3a", 0, 0, 0.3956], ["Ru", "3a", 0, 0, 0.5405], ["Ru", "3a", 0, 0, 0.7788], ["Ru", "3a", 0, 0, 0.9222], ["O", "9b", 0.0034, 0.5333, 0.991], ["O", "9b", 0.004, 0.4616, 0.6107], ["O", "9b", 0.0035, 0.5483, 0.4705], ["O", "9b", 0.1215, 0.3348, 0.1841], ["O", "9b", 0.1241, 0.7883, 0.5641], ["O", "9b", 0.128, 0.3361, 0.4234], ["O", "9b", 0.1371, 0.8003, 0.0431]], "relaxed_in": "r²SCAN", "starting_structure": "a guess, made by putting other elements into another crystal's structure, and relaxing or resizing it with learned potentials"}, "ground_state": {"method": "r²SCAN", "program": "our DFT code", "energy_above_hull_meV_per_atom": 4, "magnetic_order": "ferrimagnetic"}, "notes_on_the_results": {"notes": ["Within 1.5 eV of the Fermi level the density of states, per eV and atom and averaged over about 0.1 eV, is highest (0.64) at +0.45 eV. It stays above half of that from +0.28 to +0.58 eV. Within 1.5 eV of the Fermi level it is lowest (0.072) at −0.20 eV.", "The remaining notes are on the crystal's structure and ground state.", "The crystal's structure is within 0.1 Å of space group R32.", "The crystal's relaxation began in space group R-3 with 34 atoms in the primitive cell, and didn't keep that symmetry.", "The ground state leaves out spin–orbit coupling, which is strong on Ru, and can change or remove the moments, and with them the order and any gap."]}, "run_times": {"this_property": ["Our DFT code, r²SCAN single point with density of states, 2 runs (34 atoms, 8×8×8 k-mesh, 14×14×14 k-mesh for the density of states, spin-polarised): 17 to 21 min each on 16 vCPUs (AMD EPYC).", "Of these, the runs added for the analysis of the shells (methods run: r²SCAN) used 5.5 vCPU-hours.", "Of these, the runs added for the analysis of the Fermi level (methods run: r²SCAN) used 4.7 vCPU-hours.", "A calculation may also rest on runs that weren't added for it."]}}